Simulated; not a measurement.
{"material": "R3m BaTiO₃(11-20) on I-42d CuAlSe₂(110)", "family": "junctions of semiconductors and insulators", "design": {"substrate": "CuAlSe2", "film": "BaTiO3 R3m", "fit": 1}, "method": "One abrupt interface between two stoichiometric slabs in vacuum, at 0 K, with the film strained to the substrate. Indices are on the axes of each space group's standard setting. Each crystal was relaxed beforehand in r²SCAN+rVV10 in VASP. The learned potential PET-MAD ranked its faces and endings, and with D3 chose the arrangement, and but for magnetic metals and some other magnets set the film's thinning and inner displacements and each slab's far face, which DFT holds as they are. r²SCAN+rVV10 in our DFT code (PAW, 480 eV, dipole correction) relaxed up to 6 Å on each side of the interface, and the same atoms of each slab alone, for up to three pairs of endings. The values are those of the pair with the highest work of separation less the cost of its two cuts, which is the potential's less what the bare slabs gain in DFT. Band edges are those of the unstrained bulk crystals in HSE06, plus any spin–orbit shift from r²SCAN in VASP, lined up by the atoms' potentials in each slab's middle, and followed to the interface along any field there.", "check_against_measurements": {"summary": "The valence offsets were compared with published measurements on 103 pairs, whatever face was measured, and the conduction offsets on 40, many of them derived from measured gaps. They were 0.91 and 0.93 eV off (root mean square). Half of the valence offsets were within 0.38 eV, but 19 missed by over 1 eV, and the worst by 3.9 eV. Sorted afterwards, those with a face that is said to be made neutral by a partly filled plane, or with a warning of a field, did no better than predicting no change, and those with a gap of over 6 eV were about 1.2 eV off. The work and the dipole are unchecked. About a fifth of the library was added after this comparison: most of its magnets, ordered alloys and semimetals, every crystal of over 24 atoms, and those with Pr, Nd or a noble gas.", "properties": {"valence offset": {"bar": "missed, with a mean error in a change of 0.92 eV, against a bar of 0.35 and 1.76 for predicting no change", "least_change_taken_as_resolved": "0.95 eV"}, "conduction offset": {"bar": "missed, with a mean error in a change of 0.70 eV, against a bar of 0.35 and 1.42 for predicting no change", "least_change_taken_as_resolved": "0.95 eV"}}}, "known_limit": "Our DFT code often warns that a k-mesh, which is shifted off Γ, lacks the crystal's symmetry. For 107 bulk crystals with that warning, the HSE06 gaps were within 0.1 eV of VASP's. Its effect on the slabs is untested.", "warnings": ["Nothing tests how far the two crystals would react in time, or whether this interface could be grown. Other faces, endings or oxygen contents can give very different values."], "caution": "Some of these results are doubtful; see the notes after them.", "substrate": {"formula": "CuAlSe2", "space_group": "I-42d", "lattice_lengths_A": [5.575, 5.575, 11.013], "face": "(110)", "cells_in_the_ending": 1, "outer_planes_before_relaxing": "CuAlSe₂, CuAlSe₂ at 2.0 Å", "on_the_relaxed_bare_face": "each element's outermost atom lies at a depth of 0.0 Å for Se, 1.0 Å for Cu and 1.0 Å for Al", "hse06_gap_eV": 2.31, "r2scan_rvv10_gap_without_spin_orbit_coupling_eV": 1.52, "spin_orbit_coupling_included": true, "bare_ionisation_energy_eV": 5.97, "bare_electron_affinity_eV": 3.67}, "film": {"formula": "BaTiO3", "space_group": "R3m", "lattice_lengths_A": [5.654, 5.654, 6.944], "face": "(11-20)", "cells_in_the_ending": 1, "outer_planes_before_relaxing": "O, BaTiO at 1.4 Å, O₂ at 2.8 Å (the cut goes through a plane of O₂, and leaves it partly filled, with O)", "on_the_relaxed_bare_face": "each element's outermost atom lies at a depth of 0.0 Å for O, 1.0 Å for Ba and 1.3 Å for Ti", "note": "The lattice lengths are the unstrained crystal's, and the bare levels the strained film's.", "hse06_gap_eV": 3.67, "r2scan_rvv10_gap_without_spin_orbit_coupling_eV": 2.6, "spin_orbit_coupling_included": true, "bare_ionisation_energy_eV": 7.18, "bare_electron_affinity_eV": 3.51}, "fit": "2 cells of BaTiO₃(11-20) on 1 of CuAlSe₂(110), with [2-201] along [1-11], in 43.4 Å² and 118 atoms; the film is strained by −1.5% and −2.8% in the plane and +1.1% along its normal", "values": {"valence_offset_eV": -2.84, "conduction_offset_eV": -1.48, "work_of_separation_J_per_m2": 1.33, "shortest_distance_across_A": 1.77, "interface_dipole_eV": -1.64, "alignment": "staggered (type II), with the lower conduction edge in BaTiO₃ and the higher valence edge in CuAlSe₂"}, "standard_errors": {"valence_offset_eV": 0.2, "conduction_offset_eV": 0.2, "interface_dipole_eV": 0.2}, "definitions": {"valence_offset_eV": "The film's valence edge less the substrate's.", "conduction_offset_eV": "The film's conduction edge less the substrate's.", "work_of_separation_J_per_m2": "The energy to part the interface into two relaxed slabs, with the film still strained.", "shortest_distance_across_A": "The shortest distance between an atom of the substrate and one of the film.", "interface_dipole_eV": "How far joining raises the film's levels against the substrate's, from where a common vacuum level puts them.", "standard_errors": "Rough allowances for tied endings, a field in a slab, charge in r²SCAN's bands or a semimetal's gap on the k-mesh. They aren't statistical, and leave out the method's own error."}, "search": ["the learned potential PET-MAD, with D3's dispersion, relaxed 32 placings, and has a work of separation of 1.38 J/m² for this one", "CuAlSe₂ ends, before relaxing and in one cell of its face, in CuAlSe₂, CuAlSe₂ at 2.0 Å", "BaTiO₃ ends, before relaxing and in one cell of its face, in O, BaTiO at 1.4 Å, O₂ at 2.8 Å (the cut goes through a plane of O₂, and leaves it partly filled, with O)"], "other_endings": [], "bonding": "shortest distance across 1.77 Å (O–Al, the film's atom first); contacts within 1.17 times their covalent radii and 0.7 Å of both atoms' shortest: O–Al 2.3 per nm² at 1.77 Å, O–Cu 2.3 per nm² at 2.00 Å, Ba–Se 4.6 per nm² at 3.19–3.28 Å", "structure": {"cell_A": [[6.772, 0.0, 0.0], [-2.182, 6.411, 0.0], [0.0, 0.0, 57.6]], "symbols": "Se Cu Al Se Se Cu Al Se Se Cu Al Se Se Cu Al Se Se Cu Al Se Se Cu Al Se Se Cu Al Se Se Cu Al Se Se Cu Al Se Se Cu Al Se Se Cu Al Se Se Cu Al Se O Ba Ti O O O Ba Ti O O O Ba Ti O O O Ba Ti O O O Ba Ti O O O Ba Ti O O O Ba Ti O O O Ba Ti O O O Ba Ti O O O Ba Ti O O O Ba Ti O O O Ba Ti O O O Ba Ti O O O Ba Ti O O", "substrate_atoms": 48, "positions_from_the_learned_potential_A": [[3.43, 2.43, 7.11], [5.29, 3.4, 8.11], [3.07, 0.43, 8.15], [-1.09, 5.7, 7.5], [2.34, 5.48, 9.44], [2.54, 2.91, 9.25], [4.54, 6.4, 9.46], [0.11, 2.39, 9.51], [-1.07, 5.61, 11.44], [1.21, 6.39, 11.36], [-1.06, 3.22, 11.42], [3.46, 2.4, 11.44], [0.03, 2.41, 13.39], [6.77, 0.0, 13.4], [2.3, 3.21, 13.4], [2.32, 5.6, 13.41], [3.41, 2.4, 15.36], [5.68, 3.21, 15.37], [3.39, 0.0, 15.37], [-1.06, 5.62, 15.38], [2.33, 5.62, 17.33], [2.3, 3.21, 17.34], [6.77, 0.0, 17.34], [0.02, 2.4, 17.35], [-1.07, 5.6, 19.31], [3.39, 0.0, 19.31], [5.68, 3.21, 19.31], [3.42, 2.41, 19.32], [0.03, 2.41, 21.28], [6.77, 0.0, 21.28], [2.3, 3.21, 21.28], [2.32, 5.6, 21.29], [3.41, 2.4, 23.25], [5.68, 3.21, 23.26], [3.39, 0.0, 23.26], [-1.06, 5.62, 23.26], [2.34, 5.59, 25.18], [2.31, 3.18, 25.27], [-2.18, 6.4, 25.25], [0.03, 2.39, 25.21], [-1.06, 5.6, 27.2], [1.23, 6.36, 27.17], [-1.08, 3.2, 27.18], [3.45, 2.37, 27.22], [0.06, 2.39, 29.08], [4.51, 6.35, 29.2], [2.33, 3.28, 29.16], [2.24, 5.62, 29.16], [-1.3, 5.72, 50.49], [5.43, 3.32, 49.46], [4.5, 6.4, 49.21], [3.08, 5.01, 49.31], [-1.35, 5.76, 47.81], [5.31, 0.99, 47.92], [3.2, 4.9, 46.41], [4.33, 1.62, 46.46], [5.43, 3.35, 46.45], [5.38, 0.94, 45.03], [-1.33, 5.75, 45.0], [5.43, 3.28, 43.58], [6.53, 0.01, 43.58], [3.18, 4.97, 43.58], [-1.33, 5.75, 42.17], [5.38, 0.95, 42.14], [3.19, 4.89, 40.72], [4.29, 1.61, 40.72], [5.42, 3.37, 40.73], [5.38, 0.94, 39.31], [-1.33, 5.75, 39.28], [5.43, 3.28, 37.87], [6.53, 0.01, 37.86], [3.18, 4.97, 37.87], [-1.33, 5.74, 36.44], [5.39, 0.93, 36.38], [3.17, 4.9, 35.05], [4.3, 1.61, 35.0], [5.42, 3.36, 34.99], [5.3, 1.02, 33.51], [-1.36, 5.77, 33.63], [5.36, 3.33, 31.88], [6.59, 0.0, 32.28], [3.11, 5.0, 32.27], [-1.39, 5.79, 30.91], [3.18, 2.51, 50.49], [3.13, 0.11, 49.46], [2.2, 3.2, 49.21], [0.79, 1.81, 49.31], [3.13, 2.55, 47.81], [0.84, 4.2, 47.92], [0.9, 1.69, 46.41], [-0.15, 4.82, 46.46], [3.13, 0.15, 46.45], [0.91, 4.15, 45.03], [3.15, 2.55, 45.0], [3.13, 0.08, 43.58], [2.05, 3.22, 43.58], [0.89, 1.76, 43.58], [3.14, 2.55, 42.17], [0.91, 4.15, 42.14], [0.89, 1.68, 40.72], [-0.19, 4.82, 40.72], [3.13, 0.16, 40.73], [0.91, 4.15, 39.31], [3.15, 2.55, 39.28], [3.13, 0.08, 37.87], [2.05, 3.22, 37.86], [0.89, 1.76, 37.87], [3.14, 2.55, 36.44], [0.9, 4.14, 36.37], [0.87, 1.7, 35.04], [-0.21, 4.84, 35.02], [3.12, 0.16, 34.99], [0.82, 4.21, 33.47], [3.12, 2.54, 33.57], [3.08, 0.15, 31.92], [2.06, 3.26, 32.34], [0.8, 1.82, 32.23], [2.93, 2.72, 30.72]], "relaxed_positions_A": [[3.43, 2.43, 7.11], [5.29, 3.4, 8.11], [3.07, 0.43, 8.15], [-1.09, 5.7, 7.5], [2.34, 5.48, 9.44], [2.54, 2.91, 9.25], [4.54, 6.4, 9.46], [0.11, 2.39, 9.51], [-1.07, 5.61, 11.44], [1.21, 6.39, 11.36], [-1.06, 3.22, 11.42], [3.46, 2.4, 11.44], [0.03, 2.41, 13.39], [6.77, 0.0, 13.4], [2.3, 3.21, 13.4], [2.32, 5.6, 13.41], [3.41, 2.4, 15.36], [5.68, 3.21, 15.37], [3.39, 0.0, 15.37], [-1.06, 5.62, 15.38], [2.33, 5.62, 17.33], [2.3, 3.21, 17.34], [6.77, 0.0, 17.34], [0.02, 2.4, 17.35], [-1.07, 5.6, 19.31], [3.39, 0.0, 19.31], [5.68, 3.21, 19.31], [3.42, 2.41, 19.32], [0.03, 2.41, 21.28], [6.77, 0.0, 21.28], [2.3, 3.21, 21.28], [2.32, 5.6, 21.29], [3.41, 2.4, 23.25], [5.68, 3.21, 23.26], [3.39, 0.0, 23.26], [-1.06, 5.62, 23.26], [2.33, 5.6, 25.2], [2.31, 3.19, 25.26], [-2.18, 6.4, 25.24], [0.04, 2.4, 25.21], [-1.1, 5.6, 27.23], [1.19, 6.35, 27.18], [-1.08, 3.2, 27.17], [3.44, 2.36, 27.21], [0.06, 2.4, 29.11], [4.48, 6.37, 29.26], [2.34, 3.25, 29.15], [2.23, 5.6, 29.17], [-1.29, 5.73, 50.47], [5.43, 3.33, 49.44], [4.5, 6.41, 49.19], [3.09, 5.02, 49.29], [-1.35, 5.77, 47.78], [5.32, 1.0, 47.9], [3.2, 4.91, 46.39], [4.33, 1.63, 46.44], [5.43, 3.36, 46.43], [5.39, 0.95, 45.01], [-1.33, 5.76, 44.98], [5.43, 3.29, 43.56], [6.53, 0.02, 43.56], [3.19, 4.98, 43.56], [-1.33, 5.76, 42.15], [5.39, 0.96, 42.12], [3.19, 4.9, 40.7], [4.29, 1.62, 40.7], [5.42, 3.38, 40.7], [5.39, 0.95, 39.29], [-1.33, 5.76, 39.26], [5.43, 3.29, 37.84], [6.53, 0.02, 37.84], [3.19, 4.98, 37.85], [-1.33, 5.75, 36.44], [5.39, 0.94, 36.37], [3.18, 4.92, 35.02], [4.32, 1.63, 34.98], [5.42, 3.36, 34.98], [5.29, 1.02, 33.5], [-1.36, 5.78, 33.64], [5.36, 3.33, 31.89], [6.62, 0.02, 32.25], [3.12, 4.98, 32.28], [-1.36, 5.77, 30.91], [3.18, 2.52, 50.47], [3.13, 0.12, 49.44], [2.21, 3.21, 49.19], [0.79, 1.82, 49.29], [3.13, 2.56, 47.78], [0.84, 4.21, 47.9], [0.9, 1.7, 46.39], [-0.15, 4.83, 46.44], [3.14, 0.16, 46.43], [0.91, 4.16, 45.01], [3.15, 2.56, 44.98], [3.13, 0.09, 43.56], [2.05, 3.22, 43.56], [0.89, 1.77, 43.56], [3.15, 2.56, 42.15], [0.91, 4.16, 42.12], [0.89, 1.69, 40.7], [-0.19, 4.83, 40.7], [3.13, 0.17, 40.7], [0.91, 4.16, 39.29], [3.15, 2.56, 39.26], [3.13, 0.09, 37.84], [2.05, 3.22, 37.84], [0.89, 1.77, 37.85], [3.14, 2.55, 36.43], [0.91, 4.15, 36.36], [0.88, 1.71, 35.02], [-0.19, 4.86, 34.99], [3.12, 0.15, 34.99], [0.81, 4.22, 33.45], [3.12, 2.55, 33.56], [3.1, 0.17, 31.9], [2.08, 3.28, 32.31], [0.81, 1.81, 32.23], [2.94, 2.7, 30.71]], "largest_force_eV_per_A": 0.017}, "notes_on_the_results": {"warnings": ["The slab of BaTiO₃ carries a field, by which its levels are put 0.24 eV lower at the interface than in its middle. The values are less sure for that.", "BaTiO₃'s bare levels, and so the dipole, are those of its partly filled plane, and may be far from a real surface's. So may the line-up, where the crystals hardly bond.", "In r²SCAN's narrower gaps the two crystals' bands overlap, so charge that passes between them may make the offsets too small."]}, "run_times": ["structure search with the learned potential PET-MAD and D3 (118 atoms): 267 s on 16 vCPUs (AMD EPYC).", "r²SCAN+rVV10 potentials and edges of a bulk crystal in our DFT code, 2 runs (5 to 8 atoms): 7 to 8 s each on 16 vCPUs (AMD EPYC, Intel Xeon).", "HSE06 band edges of a bulk crystal in our DFT code, 2 runs (5 to 8 atoms): 6 to 10 s each on 16 vCPUs (AMD EPYC).", "r²SCAN+rVV10 relaxation of a slab in our DFT code, 3 runs (48 to 118 atoms): 35 to 560 s each on 16 vCPUs (AMD EPYC, Intel Xeon).", "r²SCAN+rVV10 single point of a slab in our DFT code, 3 runs (48 to 118 atoms): 32 to 231 s each on 16 vCPUs (AMD EPYC, Intel Xeon)."]}